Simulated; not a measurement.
{"title": "Si dissolved in Ta₄N₅", "series": ["Guests in Ta₄N₅, between the sites", "Guests in Ta₄N₅, on the N site", "Guests in Ta₄N₅, on the Ta site", "Si in conducting nitrides, between the sites", "Si in conducting nitrides, on a metal's site", "Si in conducting nitrides, on a non-metal's site"], "method": "Plane-wave PAW DFT in our DFT code, in a neutral periodic cell of the ideal crystal, of fixed size, at 0 K, with no zero-point energy or spin–orbit coupling. The learned potentials PET-MAD-S 1.6 and PET-OMat-S 1.0 proposed starting structures, and give none of the values. r²SCAN relaxed them with quicker settings: a 2×2×2 k-mesh, a smearing of 0.2 eV, coarser grids, larger cores for a host's late metals, and plane waves that fade out around 390 eV. r²SCAN's energies are single points at those structures, on a 5×5×5 mesh (interpolated from a coarser one) with that cutoff at 510 eV and a search for lower electronic and magnetic states, and are extrapolated from a smearing of 0.1 eV to none. PBEsol, RPBE and optB86b-vdW gave single points on the coarse mesh, with spin only where r²SCAN has moments and with those structures stretched to each one's own lattice, and take r²SCAN's correction for the mesh. Tantalum has 13 valence electrons.", "definitions": "A solution energy is that of putting one guest atom in the crystal, and is positive where that costs energy. The guest comes from diamond-cubic Si. A removed host atom goes to a reservoir at either of two limits. Each is where the host meets that pure element (body-centred cubic Ta; N₂ gas) or, if that comes first, where the other element's vacancies cost nothing. Each method has its own limits, which are named as in r²SCAN. These are outer bounds, which ignore antisites, the host's other compounds and any that the guest would form. A relaxation volume is by how much the defect would swell the crystal at a fixed shape (which the bulk modulus also assumes), from the cell's pressure. The strain energy is roughly what that swelling would take off the solution energy, and hasn't been taken off. A route's highest saddle includes the making of any vacancy, and so is its activation energy in equilibrium, along its easiest direction. Routes and sites that aren't listed aren't compared, and may be lower.", "known_errors": "These solution energies haven't been checked against measurements. Interstitials' barriers in compounds haven't been checked against measurements. In tests, a final mesh 1.6 times as dense moved 9 solution energies by 0.03 eV on average (0.9% of their size, and 0.06 eV at most). Cells of twice the size moved 15 solution energies by 0.05 eV on average (1.4% of their size, and 0.19 eV at most). VASP in our DFT code's place moved 9 solution energies by 0.01 eV on average (0.3% of their size, and 0.03 eV at most).", "host": {"name": "Ta₄N₅", "structure": "rock salt with ordered vacancies on a fifth of the metal sites", "space_group": "I4/m (87)", "r²SCAN lattice constants, Å": [6.864, 6.864, 4.267], "r²SCAN bulk modulus, GPa": 311, "supercell": "135 sites, at least 12.6 Å from their images", "formation energy, eV per atom": {"r²SCAN": -1.26, "PBEsol": -1.26, "RPBE": -0.89, "optB86b-vdW": -1.26}, "r²SCAN mean Bader charges, e": {"Ta": 2.19, "N": -1.75}, "r²SCAN chemical potentials, in eV from the pure elements'": {"Ta-rich": {"Ta": 0.0, "N": -2.27}, "N-rich (where Ta vacancies cost nothing)": {"Ta": -1.96, "N": -0.7}}}, "sites": {"on the Ta site": {"solution energy, eV": {"against pure Ta": {"r²SCAN": 2.66, "PBEsol": 2.61, "RPBE": 2.63, "optB86b-vdW": 2.72}, "Ta-rich": {"r²SCAN": 2.66, "PBEsol": 2.61, "RPBE": 2.63, "optB86b-vdW": 2.72}, "N-rich (where Ta vacancies cost nothing)": {"r²SCAN": 0.7, "PBEsol": -0.23, "RPBE": 0.86, "optB86b-vdW": 0.16}}, "agreement": "r²SCAN, PBEsol, RPBE and optB86b-vdW put its value against pure Ta from 2.61 to 2.72 eV, a spread of 4% of r²SCAN's value.", "in r²SCAN": {"guest's nearest atoms' distances, Å": {"N": [1.91, 1.94, 1.95, 1.96, 1.96, 2.01]}, "guest's Bader charge, e": 3.07, "guest's Bader volume, Å³": 3.4, "guest's moment, μB": 0.0, "relaxation volume, Å³": -4.3, "those distances in the perfect crystal, Å": {"N": [2.07, 2.14, 2.14, 2.17, 2.2, 2.21]}, "guest's distance from the site, Å": 0.13, "largest move of a host atom, Å": 0.28, "strain energy of the fixed cell, eV": 0.01, "atoms around the guest (x y z from it, Å)": "N 1.81 -0.63 0.00; N -1.82 0.69 0.00; N -0.56 -1.87 0.00; N 0.05 -0.07 1.96; N 0.05 -0.07 -1.96; N 0.66 1.90 0.00; Ta 2.61 1.43 0.00; Ta -1.99 0.57 2.17; Ta -1.99 0.57 -2.17; Ta -1.15 2.78 0.00; Ta -0.77 -2.09 -2.15; Ta -0.77 -2.09 2.15; Ta 2.18 -0.63 2.18; Ta 2.19 -0.64 -2.17; Ta 1.40 -2.83 -0.02"}}, "on the N site": {"solution energy, eV": {"against pure N": {"r²SCAN": 5.1, "PBEsol": 4.88, "RPBE": 4.31, "optB86b-vdW": 4.94}, "Ta-rich": {"r²SCAN": 2.83, "PBEsol": 2.61, "RPBE": 2.7, "optB86b-vdW": 2.67}, "N-rich (where Ta vacancies cost nothing)": {"r²SCAN": 4.4, "PBEsol": 4.88, "RPBE": 4.11, "optB86b-vdW": 4.71}}, "agreement": "r²SCAN, PBEsol, RPBE and optB86b-vdW put its value against pure N from 4.31 to 5.10 eV, a spread of 15% of r²SCAN's value.", "in r²SCAN": {"guest's nearest atoms' distances, Å": {"Ta": [2.35, 2.35, 2.42, 2.47, 3.02], "N": [2.5, 2.6, 2.6, 2.67]}, "guest's Bader charge, e": -0.45, "guest's Bader volume, Å³": 14.2, "guest's moment, μB": 0.0, "relaxation volume, Å³": 7.5, "those distances in the perfect crystal, Å": {"Ta": [2.14, 2.14, 2.17, 2.2, 2.21]}, "guest's distance from the site, Å": 0.97, "largest move of a host atom, Å": 0.16, "strain energy of the fixed cell, eV": 0.04, "atoms around the guest (x y z from it, Å)": "Ta -0.85 0.32 2.16; Ta -0.86 0.32 -2.16; Ta -0.36 2.39 0.00; Ta -1.58 -1.89 0.01; N 1.85 1.69 0.00; N 1.19 -0.43 -2.27; N 1.19 -0.43 2.27; N 0.54 -2.61 0.00; Ta -2.86 0.96 0.00; N -0.14 2.38 -2.17; N -0.14 2.38 2.17; N -1.65 -1.79 -2.15; N -1.65 -1.79 2.15; Ta 0.44 -2.36 2.20; Ta 0.44 -2.36 -2.21; Ta 1.91 1.51 -2.21; Ta 1.91 1.51 2.21; N 3.27 -1.07 0.00", "each Wyckoff site's energy over the lowest, with the quicker settings, eV": [["2b", 0.89], ["8h", 0.0]]}}, "added, as an interstitial": {"solution energy, eV": {"r²SCAN": 2.75, "PBEsol": 2.08, "RPBE": 2.85, "optB86b-vdW": 2.37}, "agreement": "r²SCAN, PBEsol, RPBE and optB86b-vdW put it from 2.08 to 2.85 eV, a spread of 28% of r²SCAN's value.", "in r²SCAN": {"form": "The guest lies off the sites, 2.13 Å from the nearest.", "guest's nearest atoms' distances, Å": {"N": [1.92, 1.92, 1.92, 1.92, 1.93, 1.93]}, "guest's Bader charge, e": 3.09, "guest's Bader volume, Å³": 3.1, "guest's moment, μB": 0.0, "relaxation volume, Å³": 3.6, "atoms around the guest (x y z from it, Å)": "N 1.83 -0.55 0.00; N -1.83 0.55 0.00; N -0.55 -1.83 0.00; N 0.55 1.83 0.00; N 0.00 0.00 -1.93; N 0.00 0.00 1.93; Ta -0.78 -2.00 -2.20; Ta -2.00 0.78 2.20; Ta 2.00 -0.78 2.21; Ta 0.78 2.00 -2.21; Ta 2.00 -0.78 -2.21; Ta -2.00 0.78 -2.21; Ta -0.78 -2.00 2.21; Ta 0.78 2.00 2.21; Ta 2.75 1.55 0.00; Ta -1.55 2.75 0.00; Ta 1.54 -2.75 0.00; Ta -2.75 -1.55 0.00", "strain energy of the fixed cell, eV": 0.01}}}, "compared": {"Ta-rich": {"lowest of these sites": {"r²SCAN": "Ta site", "PBEsol": "interstitial", "RPBE": "Ta site", "optB86b-vdW": "interstitial"}, "each route's highest saddle over the guest on its lowest site, eV": {"as an interstitial": {"r²SCAN": 4.46, "PBEsol": 4.85, "RPBE": 4.51, "optB86b-vdW": 4.61}}}, "N-rich (where Ta vacancies cost nothing)": {"lowest of these sites": {"r²SCAN": "Ta site", "PBEsol": "Ta site", "RPBE": "Ta site", "optB86b-vdW": "Ta site"}, "each route's highest saddle over the guest on its lowest site, eV": {"as an interstitial": {"r²SCAN": 6.42, "PBEsol": 7.16, "RPBE": 6.27, "optB86b-vdW": 6.82}}}}, "run_times": ["r²SCAN relaxation of the perfect supercell, in our DFT code (135 atoms): 188 s on 16 vCPUs (AMD EPYC).", "r²SCAN single points at the full cutoff, on the fine mesh with a search for lower electronic states, and on the coarse mesh, in our DFT code, 6 runs (135 to 136 atoms): 625 to 1,148 s each on 16 vCPUs (AMD EPYC).", "single points in PBEsol, RPBE, optB86b-vdW, in our DFT code, 4 runs (135 to 136 atoms): 196 to 2,028 s each on 8 vCPUs (AMD EPYC, Intel Xeon).", "relaxations of a reference crystal or molecule in each functional, in our DFT code, 8 runs (1 to 9 atoms): 5 to 170 s each on 8 vCPUs (AMD EPYC).", "a search for single sites' forms with the learned potential PET-MAD-S 1.6, which only proposes structures, 2 runs (135 atoms): 154 to 719 s each on 4 vCPUs (AMD EPYC).", "r²SCAN relaxations of one site, in our DFT code, 2 runs (135 atoms): 523 to 831 s each on 8 vCPUs (AMD EPYC).", "a search for forms and paths with the learned potential PET-MAD-S 1.6, which only proposes structures, 2 runs (136 atoms): 3,330 to 6,844 s each on 8 vCPUs (AMD EPYC, Intel Xeon).", "a stretch of the search for the lowest path, which is many r²SCAN relaxations and elastic bands, in our DFT code, 15 runs (136 atoms): 3 to 4,326 s each on 16 vCPUs (AMD EPYC, Intel Xeon).", "a search for forms and paths with the learned potential PET-OMat-S 1.0, which only proposes structures (136 atoms): 2,775 s on 8 vCPUs (AMD EPYC).", "single points in HSE06, in our DFT code (136 atoms): 60 s on one H100."]}